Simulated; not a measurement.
{"property": "ideal shear strength", "host": "ZrO2", "host_structure": "tetragonal", "load": "shear on (0 1 0) along [0 0 1]", "series": ["Ideal strengths of tetragonal ZrO2", "The ideal strength of tetragonal crystals in shear on (0 1 0) along [0 0 1]"], "definition": "The crystal's (0 1 0) planes, whose normal is z, are sheared evenly towards [0 0 1], which is x, with its atoms and the other five stresses relaxed. The ideal strength is the first peak of the true stress against the engineering strain, along a path that keeps the cell's periodicity and the symmetry that the load leaves. It is an upper bound for a crystal with no defects, and real ones usually fail far below it.", "method": "r²SCAN, PBEsol and RPBE each relaxed the crystal and followed its own path, in VASP 6.6.1 (a patched build), in a cell of 6 atoms with 256 k-points and Gaussian smearing of 0.07 eV. All values are from plane waves to 600 eV and the PAW datasets Zr_sv_GW and O_GW_new. Stresses were corrected for the basis's Pulay stress. An optimiser of ours relaxed whatever the load's symmetry leaves free, until what was left should change the stress by about 1% or 0.02 GPa, though a point, even the peak, can be some 6% high where the crystal is about to give way. The highest point was then nudged, within that symmetry, and relaxed again more tightly. A fall of under 2% or 0.03 GPa isn't counted as a peak. The peak is the highest calculated point, so its strain can be off by half a step, and its stress can be about 2% low. HSE06 is a single point at r²SCAN's peak, on 36 k-points. Its stress is the slope of its energy along that path, with r²SCAN's change to the finer mesh added, so it only estimates its own peak. The runs had no spin. r²SCAN's path was tested near its highest stress, and further back if it was unstable there. The test took the phonons by finite displacements (Phonopy), at the 4 wavevectors of a supercell of 24 atoms with 27 k-points, and long waves in every direction from the elastic constants under that stress. It misses instabilities at other wavevectors, and any that has healed by that strain. Wavevectors are in the conventional cell's reciprocal vectors. Gaps are those on the k-mesh. There is no spin–orbit coupling, zero-point motion or temperature.", "known_errors": "On the cases calculated so far, the main method missed its check against published measurements, most of them taken from abstracts or at second hand: a crystal's lowest limit in shear differed from the stress at an indenter's first pop-in by 38% (1.9 GPa) at the median of 22 crystals, and was the higher in 12, and the order was right in 83% of the pairs whose measurements differ by over 30%. In a sample of cases, a finer k-mesh with less smearing moved most peaks by under 1%, but several metals' by up to 7%. Where a curve pauses, the mesh can also decide whether that pause counts as the first peak, and so change the value severalfold. Single points in a second code, our DFT code, on the same structures gave most peak stresses within 2%, and all over 1 GPa within 6%. Where PBEsol's peak was estimated in the same way as HSE06's, as a test, it missed that functional's own by 1% at the median, but by over 10% in a few cases.", "peak_stress_GPa": {"r2SCAN": 0.83, "PBEsol": 1.05, "RPBE": null, "HSE06": 0.58}, "agreement": "The methods span 0.47 GPa, or 57% of their mean size.", "strain_at_the_peak_percent": {"r2SCAN": 5.2, "PBEsol": 5.2, "RPBE": null}, "how_the_path_ends": {"r2SCAN and PBEsol": "The stress passes through a smooth peak.", "RPBE": "The crystal gave way before a strain of 0.35%, so it has no strength under this load that could be resolved."}, "earlier_instability": "In r²SCAN no tested phonon or long wave is clearly unstable at a strain of 5.2%, where the stress is 100% of its highest.", "peak_stress_over_modulus_under_this_load_r2SCAN": 0.03, "unstrained_crystal": {"space_group": "P4_2/nmc (137)", "conventional_cell_to_which_the_indices_refer": {"r2SCAN": {"a_ang": 3.601, "c_ang": 5.228}, "PBEsol": {"a_ang": 3.585, "c_ang": 5.179}, "RPBE": {"a_ang": 3.646, "c_ang": 5.373}}, "modulus_under_this_load_from_the_elastic_constants_r2SCAN_GPa": 27.7, "the_same_from_a_parabola_through_the_path's_first_three_points_r2SCAN_GPa": 34.7, "structure_r2SCAN": {"cell_ang": [[0.0, 3.601, 0.0], [0.0, 0.0, 3.601], [5.228, 0.0, 0.0]], "atoms_ang": ["Zr 0.000 0.000 0.000", "Zr 2.614 1.801 1.801", "O 1.029 0.000 1.801", "O 3.643 0.000 1.801", "O 1.585 1.801 0.000", "O 4.198 1.801 0.000"]}}, "path_r2SCAN": {"columns": ["strain_percent", "stress_GPa", "energy_meV_per_atom", "volume_change_percent", "strain_along_z_percent", "the_Zr–O_bond_that_stretches_most_ang", "gap_eV"], "rows": ["0.0 | 0.0 | 0.0 | 0.0 | 0.0 | 2.399 | 4.59", "1.4 | 0.41 | 0.2 | 0.0 | 0.0 | 2.43 | 4.59", "2.4 | 0.62 | 0.6 | 0.1 | 0.1 | 2.46 | 4.6", "3.0 | 0.67 | 0.8 | 0.2 | 0.2 | 2.477 | 4.6", "3.5 | 0.72 | 1.1 | 0.2 | 0.2 | 2.494 | 4.6", "4.4 | 0.78 | 1.5 | 0.4 | 0.4 | 2.523 | 4.61", "5.2 | 0.83 | 2.0 | 0.5 | 0.5 | 2.554 | 4.62", "5.7 | 0.81 | 2.3 | 0.6 | 0.6 | 2.57 | 4.62", "6.1 | 0.78 | 2.5 | 0.7 | 0.7 | 2.588 | 4.62", "7.0 | 0.55 | 2.9 | 1.0 | 1.0 | 2.627 | 4.62"]}, "tests_of_stability_r2SCAN": {"columns": ["strain_percent", "lowest_phonon", "stiffness_of_the_softest_long_wave_GPa"], "rows": ["5.2 | 2.65 THz at q = (0.5, 0.5, 0) | -1.5"]}, "path_PBEsol_strain_percent_and_stress_GPa": "0.0 0.0; 1.4 0.43; 2.4 0.71; 3.0 0.85; 3.5 0.91; 4.4 1.03; 5.2 1.05; 5.7 1.02; 6.1 0.97; 7.0 0.86", "path_RPBE_strain_percent_and_stress_GPa": "0.0 0.0; 0.35 -0.07", "at_the_highest_stress_r2SCAN": {"space_group": "P2_1/m (11)", "stresses_xx_yy_zz_yz_xz_xy_GPa_tension_positive": [0.0, 0.01, -0.01, 0.0, 0.83, 0.0], "bonds_in_the_cell_with_their_lengths_unstrained_and_here_ang": ["2 Zr–O: 2.40 to 2.55", "2 Zr–O: 2.07 to 2.09", "4 Zr–O: 2.40 to 2.40", "4 Zr–O: 2.07 to 2.07", "2 Zr–O: 2.07 to 2.06", "2 Zr–O: 2.40 to 2.31"], "structure": {"cell_ang": [[0.0, 3.588, 0.0], [0.189, 0.0, 3.62], [5.248, 0.0, 0.0]], "atoms_ang": ["Zr 0.014 0.000 0.071", "Zr 2.705 1.794 1.739", "O 1.118 0.000 1.815", "O 3.735 0.000 1.799", "O 1.600 1.794 -0.005", "O 4.231 1.794 0.011"]}}, "gaps_there_on_HSE06's_mesh_eV": {"HSE06": 5.72, "r2SCAN": 4.62}, "run_times": ["r²SCAN relaxation of the crystal, in VASP (6 atoms): 273 s on 16 vCPUs (AMD EPYC).", "r²SCAN relaxations along the path, in VASP (6 atoms): 848 s on 16 vCPUs (AMD EPYC).", "HSE06 single point at the peak, in VASP (6 atoms): 333 s on 32 vCPUs (AMD EPYC).", "r²SCAN single point at the peak, in VASP (6 atoms): 22 s on 16 vCPUs (Intel Xeon).", "r²SCAN phonons and stiffness of the unstrained crystal, in VASP (24 atoms): 477 s on 32 vCPUs (AMD EPYC).", "r²SCAN phonons and stiffness of the strained crystal, in VASP (24 atoms): 1,559 s on 32 vCPUs (AMD EPYC).", "PBEsol relaxation of the crystal, in VASP (6 atoms): 50 s on 16 vCPUs (AMD EPYC).", "PBEsol relaxations along the path, in VASP (6 atoms): 393 s on 16 vCPUs (AMD EPYC).", "RPBE relaxation of the crystal, in VASP (6 atoms): 67 s on 16 vCPUs (Intel Xeon).", "RPBE relaxations along the path, in VASP (6 atoms): 138 s on 16 vCPUs (AMD EPYC)."]}